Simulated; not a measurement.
{"material": "Pnma Cd₂GeAs₄(001) on Pm-3m SrMnO₃(100)", "family": "junctions of semiconductors and insulators", "design": {"substrate": "SrMnO3", "film": "Cd2GeAs4", "fit": 1}, "method": "One abrupt interface between two stoichiometric slabs in vacuum, at 0 K, with the film strained to the substrate. Indices are on the axes of each space group's standard setting. Each crystal was relaxed beforehand in r²SCAN+rVV10 in VASP. The learned potential PET-MAD ranked its faces and endings, and with D3 chose the arrangement, and but for magnetic metals and some other magnets set the film's thinning and inner displacements and each slab's far face, which DFT holds as they are. r²SCAN+rVV10 in our DFT code (PAW, 480 eV, dipole correction) relaxed up to 6 Å on each side of the interface, and the same atoms of each slab alone, for up to three pairs of endings. The values are those of the pair with the highest work of separation less the cost of its two cuts, which is the potential's less what the bare slabs gain in DFT. Band edges are those of the unstrained bulk crystals in HSE06, plus any spin–orbit shift, lined up by the atoms' potentials in each slab's middle, and followed to the interface along any field there. The spin–orbit shifts of Cd₂GeAs₄ are from r²SCAN in VASP.", "check_against_measurements": {"summary": "The valence offsets were compared with published measurements on 103 pairs, whatever face was measured, and the conduction offsets on 40, many of them derived from measured gaps. They were 0.91 and 0.93 eV off (root mean square). Half of the valence offsets were within 0.38 eV, but 19 missed by over 1 eV, and the worst by 3.9 eV. Sorted afterwards, those with a face that is said to be made neutral by a partly filled plane, or with a warning of a field, did no better than predicting no change, and those with a gap of over 6 eV were about 1.2 eV off. The work and the dipole are unchecked. About a fifth of the library was added after this comparison: most of its magnets, ordered alloys and semimetals, every crystal of over 24 atoms, and those with Pr, Nd or a noble gas.", "properties": {"valence offset": {"bar": "missed, with a mean error in a change of 0.92 eV, against a bar of 0.35 and 1.76 for predicting no change", "least_change_taken_as_resolved": "0.95 eV"}, "conduction offset": {"bar": "missed, with a mean error in a change of 0.70 eV, against a bar of 0.35 and 1.42 for predicting no change", "least_change_taken_as_resolved": "0.95 eV"}}}, "known_limit": "Our DFT code often warns that a k-mesh, which is shifted off Γ, lacks the crystal's symmetry. For 107 bulk crystals with that warning, the HSE06 gaps were within 0.1 eV of VASP's. Its effect on the slabs is untested.", "warnings": ["HSE06 can miss a magnet's gap by over 1 eV. It makes those of iron(III)'s and chromium(III)'s oxides too wide, and those of manganese(II)'s compounds too narrow.", "Only those faces of Cd₂GeAs₄ that have small cells were tried, so it may have one of lower energy.", "Nothing tests how far the two crystals would react in time, or whether this interface could be grown. Other faces, endings or oxygen contents can give very different values."], "caution": "Some of these results are doubtful; see the notes after them.", "substrate": {"formula": "SrMnO3", "space_group": "Pm-3m", "lattice_lengths_A": [3.789, 3.789, 3.789], "face": "(100)", "cells_in_the_ending": 1, "outer_planes_before_relaxing": "Mn₂O₄, Sr₂O₂ at 1.9 Å", "on_the_relaxed_bare_face": "each element's outermost atom lies at a depth of 0.0 Å for O, 0.1 Å for Mn and 1.8 Å for Sr", "space_group_note": "The group is that without the spins. The cell was relaxed in a magnetic order of lower symmetry.", "hse06_gap_eV": 1.95, "r2scan_rvv10_gap_without_spin_orbit_coupling_eV": 0.97, "spin_orbit_coupling_included": false, "bare_ionisation_energy_eV": 7.91, "bare_electron_affinity_eV": 5.95}, "film": {"formula": "Cd2GeAs4", "space_group": "Pnma", "lattice_lengths_A": [7.23, 7.416, 12.73], "face": "(001)", "cells_in_the_ending": 1, "outer_planes_before_relaxing": "As₂, Cd₂ at 0.6 Å, GeAs at 1.2 Å, As at 1.7 Å", "on_the_relaxed_bare_face": "each element's outermost atom lies at a depth of 0.0 Å for As, 1.2 Å for Ge and 1.2 Å for Cd", "note": "The lattice lengths are the unstrained crystal's, and the bare levels the strained film's.", "hse06_gap_eV": 0.73, "r2scan_rvv10_gap_without_spin_orbit_coupling_eV": 0.57, "spin_orbit_coupling_included": true, "bare_ionisation_energy_eV": 4.85, "bare_electron_affinity_eV": 4.11}, "fit": "1 cell of Cd₂GeAs₄(001) on 2 of SrMnO₃(100), with [010] along [001], in 57.4 Å² and 176 atoms; the film is strained by +4.8% and +2.2% in the plane and −2.7% along its normal", "values": {"valence_offset_eV": 1.47, "conduction_offset_eV": 0.25, "work_of_separation_J_per_m2": 1.51, "shortest_distance_across_A": 2.27, "interface_dipole_eV": -1.59, "alignment": "staggered (type II), with the lower conduction edge in SrMnO₃ and the higher valence edge in Cd₂GeAs₄"}, "standard_errors": {"valence_offset_eV": 0.2, "conduction_offset_eV": 0.2, "interface_dipole_eV": 0.2}, "definitions": {"valence_offset_eV": "The film's valence edge less the substrate's.", "conduction_offset_eV": "The film's conduction edge less the substrate's.", "work_of_separation_J_per_m2": "The energy to part the interface into two relaxed slabs, with the film still strained.", "shortest_distance_across_A": "The shortest distance between an atom of the substrate and one of the film.", "interface_dipole_eV": "How far joining raises the film's levels against the substrate's, from where a common vacuum level puts them.", "standard_errors": "Rough allowances for tied endings, a field in a slab, charge in r²SCAN's bands or a semimetal's gap on the k-mesh. They aren't statistical, and leave out the method's own error."}, "search": ["the learned potential PET-MAD, with D3's dispersion, relaxed 32 placings of 2 pairs of endings, and has a work of separation of 1.11 J/m² for this one", "SrMnO₃ ends, before relaxing and in one cell of its face, in Mn₂O₄, Sr₂O₂ at 1.9 Å", "Cd₂GeAs₄ ends, before relaxing and in one cell of its face, in As₂, Cd₂ at 0.6 Å, GeAs at 1.2 Å, As at 1.7 Å", "the potential has no spin, and was given Ge in place of Mn"], "other_endings": ["in the same DFT with SrMnO₃ ending in Sr₂O₂, Mn₂O₄ at 1.9 Å, which ranks 1.30 J/m² behind: valence offset +0.34 eV, conduction offset −0.88 eV, dipole +1.09 eV and work of separation 0.35 J/m², with a bare ionisation energy of 4.10 eV for SrMnO₃ and As–O nearest across (its joined cell's furthest atom, of Cd, moved 0.64 Å; less sure, for a field in a slab, next to no gap in the joined cell and states deep in a bare slab's gap)"], "bonding": "shortest distance across 2.27 Å (Cd–O, the film's atom first); contacts within 1.17 times their covalent radii and 0.7 Å of both atoms' shortest: Cd–O 12.2 per nm² at 2.27–2.37 Å, As–Mn 3.5 per nm² at 2.46–2.47 Å", "magnetism": ["bulk SrMnO₃ is antiferromagnetic, with 2.7 µB on Mn, which came lowest from 4 collinear starts in VASP's r²SCAN before it was relaxed, by 11 meV for each magnetic atom; longer and non-collinear orders weren't tried, and the real crystal's may differ", "in our DFT code's spheres, which differ from VASP's, its magnetic atoms nearest the interface have 2.2 to 3.0 µB on Mn, against 2.3 µB on Mn at the bare face; inside the slab they have 2.4 µB on Mn", "SrMnO₃'s cells are counted as magnetic ones, and its slab's moments needn't cancel", "SrMnO₃'s edges leave out spin–orbit coupling", "with spins started as in the bulk, the joined cell has 0.7 µB, and its parts 0.0"], "moments_of_the_structures_atoms_bohr_magnetons": [-0.0, 0.02, -0.0, -0.02, 2.39, -0.0, 0.0, -2.39, -0.0, 0.0, -0.0, -0.01, -0.0, 0.01, 2.39, 0.0, -0.0, -2.39, 0.0, -0.0, 0.0, -0.0, 0.0, 0.0, 2.38, -0.0, 0.0, -2.38, -0.0, 0.0, -0.0, 0.0, -0.0, 0.0, 2.4, 0.0, -0.01, -2.38, 0.0, -0.01, 0.0, 0.01, 0.0, -0.0, 2.34, 0.0, 0.02, -2.28, -0.0, 0.02, -0.0, 0.02, -0.0, -0.05, 2.99, -0.03, -0.02, -2.25, 0.0, -0.03, -0.0, 0.02, -0.0, -0.02, 2.39, 0.0, 0.0, -2.39, 0.0, -0.0, -0.0, -0.01, -0.0, 0.01, 2.39, -0.0, 0.0, -2.39, -0.0, 0.0, 0.0, -0.0, 0.0, 0.0, 2.39, 0.0, -0.0, -2.38, 0.0, -0.0, -0.0, 0.0, -0.0, -0.0, 2.39, -0.0, 0.0, -2.39, -0.0, 0.0, 0.0, 0.0, 0.0, -0.0, 2.37, 0.02, -0.0, -2.36, 0.02, -0.0, -0.0, 0.01, -0.0, -0.02, 2.56, -0.01, 0.0, -2.51, -0.03, 0.0, -0.0, -0.0, -0.0, -0.0, -0.0, -0.0, -0.0, -0.0, -0.0, 0.0, -0.0, -0.0, -0.0, -0.0, -0.0, -0.0, -0.0, -0.0, 0.0, -0.0, -0.0, -0.0, 0.0, -0.0, -0.0, -0.0, 0.0, -0.0, -0.0, -0.0, -0.0, 0.0, -0.0, 0.0, -0.0, -0.0, -0.0, 0.0, 0.0, -0.0, -0.0, -0.0, -0.02, 0.02, -0.0, -0.0, -0.0, -0.0, -0.04, -0.02, -0.0, 0.0, 0.0, -0.0, 0.05, -0.11], "structure": {"cell_A": [[5.358, 5.358, 0.0], [-5.358, 5.358, 0.0], [0.0, 0.0, 60.48]], "symbols": "Sr O Sr O Mn O O Mn O O Sr O Sr O Mn O O Mn O O Sr O Sr O Mn O O Mn O O Sr O Sr O Mn O O Mn O O Sr O Sr O Mn O O Mn O O Sr O Sr O Mn O O Mn O O Sr O Sr O Mn O O Mn O O Sr O Sr O Mn O O Mn O O Sr O Sr O Mn O O Mn O O Sr O Sr O Mn O O Mn O O Sr O Sr O Mn O O Mn O O Sr O Sr O Mn O O Mn O O As As Cd Cd Ge As As As As Ge Cd Cd As As As As Cd Cd Ge As As As As Ge Cd Cd As As As As Cd Cd Ge As As As As Ge Cd Cd As As As As Cd Cd Ge As As As As Ge Cd Cd As As", "substrate_atoms": 120, "positions_from_the_learned_potential_A": [[-2.68, 5.36, 7.38], [0.0, 10.71, 7.25], [0.0, 2.68, 7.38], [-2.68, 8.04, 7.25], [0.0, 10.72, 9.12], [1.34, 4.02, 9.15], [-4.02, 6.7, 9.15], [-2.68, 8.04, 9.12], [-1.34, 6.7, 9.15], [4.02, 4.02, 9.15], [-0.0, 2.68, 11.06], [-2.68, 8.04, 11.05], [-2.68, 5.36, 11.06], [5.36, 5.36, 11.05], [2.68, 2.68, 12.95], [-1.34, 6.7, 12.95], [4.02, 4.02, 12.95], [0.0, 0.0, 12.95], [1.34, 4.02, 12.95], [-4.02, 6.7, 12.95], [-2.68, 5.36, 14.84], [0.0, 0.0, 14.84], [0.0, 2.68, 14.84], [2.68, 2.68, 14.84], [0.0, 0.0, 16.74], [1.34, 4.02, 16.74], [1.34, 1.34, 16.74], [2.68, 2.68, 16.74], [-1.34, 6.7, 16.74], [4.02, 4.02, 16.74], [0.0, 2.68, 18.63], [2.68, 2.68, 18.63], [-2.68, 5.36, 18.63], [0.0, 0.0, 18.63], [2.68, 2.68, 20.53], [-1.34, 6.7, 20.53], [4.02, 4.02, 20.53], [0.0, 0.0, 20.53], [1.34, 4.02, 20.53], [1.34, 1.34, 20.53], [-2.68, 5.36, 22.42], [0.0, 0.0, 22.42], [0.0, 2.68, 22.42], [2.68, 2.68, 22.42], [5.34, 5.36, 24.29], [1.32, 4.01, 24.3], [-4.0, 6.67, 24.35], [2.68, 2.7, 24.29], [-1.31, 6.71, 24.39], [4.01, 4.03, 24.3], [-0.01, 2.7, 26.2], [2.62, 2.81, 26.2], [-2.66, 5.34, 26.16], [5.22, 5.42, 26.21], [-2.59, 7.97, 28.01], [-1.5, 6.58, 27.98], [-1.13, 9.17, 28.17], [0.06, 10.63, 28.01], [1.74, 3.85, 28.79], [1.25, 1.43, 28.05], [2.68, 5.36, 7.38], [0.0, 5.36, 7.25], [0.0, 8.04, 7.38], [2.68, 8.04, 7.25], [0.0, 5.36, 9.12], [1.34, 9.37, 9.15], [1.34, 6.7, 9.15], [2.68, 8.04, 9.12], [-1.34, 1.34, 9.15], [-1.34, 4.02, 9.15], [-0.0, 8.04, 11.06], [-2.68, 2.68, 11.05], [2.68, 5.36, 11.06], [-0.0, 5.36, 11.05], [-2.68, 2.68, 12.95], [4.02, 6.7, 12.95], [-1.34, 4.02, 12.95], [0.0, 5.36, 12.95], [1.34, 9.38, 12.95], [1.34, 6.7, 12.95], [2.68, 5.36, 14.84], [0.0, 5.36, 14.84], [-0.0, 8.04, 14.84], [-2.68, 2.68, 14.84], [0.0, 5.36, 16.74], [1.34, 9.38, 16.74], [1.34, 6.7, 16.74], [-2.68, 2.68, 16.74], [4.02, 6.7, 16.74], [-1.34, 4.02, 16.74], [-0.0, 8.04, 18.63], [-2.68, 2.68, 18.63], [2.68, 5.36, 18.63], [0.0, 5.36, 18.63], [-2.68, 2.68, 20.53], [4.02, 6.7, 20.53], [-1.34, 4.02, 20.53], [0.0, 5.36, 20.53], [1.34, 9.38, 20.53], [1.34, 6.7, 20.53], [2.68, 5.36, 22.42], [0.0, 5.36, 22.42], [-0.0, 8.04, 22.42], [-2.68, 2.68, 22.42], [0.01, 5.35, 24.31], [1.33, 9.35, 24.39], [1.36, 6.68, 24.39], [-2.67, 2.67, 24.31], [-1.33, 1.36, 24.3], [-1.36, 4.04, 24.33], [0.04, 8.0, 26.22], [-2.55, 2.64, 26.33], [2.65, 5.39, 26.27], [0.04, 5.24, 26.33], [2.56, 8.15, 28.25], [4.19, 6.3, 28.8], [-1.08, 3.76, 28.3], [-0.11, 5.47, 28.25], [-3.9, 4.18, 27.98], [1.36, 6.68, 28.05], [2.38, 3.06, 53.23], [5.0, 5.68, 53.23], [-3.95, 4.14, 52.02], [-1.44, 6.66, 52.02], [0.39, 2.31, 51.99], [3.0, 5.06, 51.91], [-1.31, 4.01, 51.38], [0.26, 7.79, 50.3], [1.32, 1.38, 49.92], [3.92, 4.13, 49.83], [-2.54, 2.77, 49.29], [-0.06, 5.23, 49.29], [1.86, 3.43, 48.68], [-0.74, 0.84, 48.69], [-0.8, 6.08, 46.9], [-3.4, 3.54, 46.9], [0.12, 0.14, 46.3], [-2.76, 7.9, 46.3], [1.27, 6.81, 45.75], [-1.3, 4.01, 45.69], [2.95, 5.09, 45.21], [1.35, 1.36, 44.21], [0.25, 7.8, 43.74], [-2.32, 5.0, 43.68], [4.19, 6.31, 43.13], [1.71, 3.9, 43.12], [-0.25, 5.73, 42.53], [2.34, 8.27, 42.53], [2.43, 3.04, 40.7], [5.02, 5.59, 40.7], [1.52, 9.0, 40.1], [-0.96, 6.59, 40.11], [0.36, 2.31, 39.55], [2.93, 5.12, 39.49], [-1.32, 4.04, 39.02], [0.27, 7.77, 38.02], [-3.98, 6.69, 37.54], [3.95, 4.13, 37.48], [-2.56, 2.82, 36.94], [-0.09, 5.23, 36.93], [1.87, 3.41, 36.33], [-0.72, 0.86, 36.34], [-0.87, 6.19, 34.61], [-3.51, 3.57, 34.61], [-0.02, 0.14, 33.83], [2.58, 2.71, 33.83], [1.23, 6.82, 33.45], [-1.38, 4.07, 33.5], [2.94, 5.11, 32.82], [-3.98, 6.68, 31.94], [0.29, 7.75, 31.36], [-2.32, 5.01, 31.44], [3.05, 4.99, 30.21], [0.2, 2.49, 29.9], [-0.02, 5.41, 30.68], [2.64, 8.06, 30.68]], "relaxed_positions_A": [[-2.68, 5.36, 7.38], [0.0, 10.71, 7.25], [0.0, 2.68, 7.38], [-2.68, 8.04, 7.25], [0.0, 10.72, 9.12], [1.34, 4.02, 9.15], [-4.02, 6.7, 9.15], [-2.68, 8.04, 9.12], [-1.34, 6.7, 9.15], [4.02, 4.02, 9.15], [-0.0, 2.68, 11.06], [-2.68, 8.04, 11.05], [-2.68, 5.36, 11.06], [5.36, 5.36, 11.05], [2.68, 2.68, 12.95], [-1.34, 6.7, 12.95], [4.02, 4.02, 12.95], [0.0, 0.0, 12.95], [1.34, 4.02, 12.95], [-4.02, 6.7, 12.95], [-2.68, 5.36, 14.84], [0.0, 0.0, 14.84], [0.0, 2.68, 14.84], [2.68, 2.68, 14.84], [0.0, 0.0, 16.74], [1.34, 4.02, 16.74], [1.34, 1.34, 16.74], [2.68, 2.68, 16.74], [-1.34, 6.7, 16.74], [4.02, 4.02, 16.74], [0.0, 2.68, 18.63], [2.68, 2.68, 18.63], [-2.68, 5.36, 18.63], [0.0, 0.0, 18.63], [2.68, 2.68, 20.53], [-1.34, 6.7, 20.53], [4.02, 4.02, 20.53], [0.0, 0.0, 20.53], [1.34, 4.02, 20.53], [1.34, 1.34, 20.53], [-2.68, 5.36, 22.42], [0.0, 0.0, 22.42], [0.0, 2.68, 22.42], [2.68, 2.68, 22.42], [5.36, 5.35, 24.27], [1.33, 4.0, 24.27], [-4.01, 6.67, 24.36], [2.68, 2.69, 24.33], [-1.32, 6.71, 24.36], [4.02, 4.04, 24.3], [0.01, 2.69, 26.19], [2.65, 2.78, 26.16], [-2.64, 5.35, 26.19], [5.2, 5.41, 26.28], [-2.62, 7.98, 28.15], [-1.38, 6.62, 28.02], [-1.25, 9.34, 28.37], [0.05, 10.65, 28.03], [1.44, 4.05, 28.53], [1.25, 1.38, 28.18], [2.68, 5.36, 7.38], [0.0, 5.36, 7.25], [0.0, 8.04, 7.38], [2.68, 8.04, 7.25], [0.0, 5.36, 9.12], [1.34, 9.37, 9.15], [1.34, 6.7, 9.15], [2.68, 8.04, 9.12], [-1.34, 1.34, 9.15], [-1.34, 4.02, 9.15], [-0.0, 8.04, 11.06], [-2.68, 2.68, 11.05], [2.68, 5.36, 11.06], [-0.0, 5.36, 11.05], [-2.68, 2.68, 12.95], [4.02, 6.7, 12.95], [-1.34, 4.02, 12.95], [0.0, 5.36, 12.95], [1.34, 9.38, 12.95], [1.34, 6.7, 12.95], [2.68, 5.36, 14.84], [0.0, 5.36, 14.84], [0.0, 8.04, 14.84], [-2.68, 2.68, 14.84], [0.0, 5.36, 16.74], [1.34, 9.38, 16.74], [1.34, 6.7, 16.74], [-2.68, 2.68, 16.74], [4.02, 6.7, 16.74], [-1.34, 4.02, 16.74], [0.0, 8.04, 18.63], [-2.68, 2.68, 18.63], [2.68, 5.36, 18.63], [0.0, 5.36, 18.63], [-2.68, 2.68, 20.53], [4.02, 6.7, 20.53], [-1.34, 4.02, 20.53], [0.0, 5.36, 20.53], [1.34, 9.38, 20.53], [1.34, 6.7, 20.53], [2.68, 5.36, 22.42], [0.0, 5.36, 22.42], [0.0, 8.04, 22.42], [-2.68, 2.68, 22.42], [0.01, 5.35, 24.32], [1.32, 9.37, 24.38], [1.36, 6.68, 24.34], [-2.67, 2.67, 24.33], [-1.31, 1.34, 24.29], [-1.35, 4.03, 24.3], [0.0, 8.0, 26.23], [-2.59, 2.63, 26.19], [2.64, 5.37, 26.23], [0.05, 5.26, 26.2], [2.61, 8.08, 28.17], [3.98, 6.6, 28.5], [-1.22, 3.89, 28.28], [-0.04, 5.42, 28.18], [-3.97, 4.09, 27.98], [1.34, 6.7, 28.14], [2.18, 3.22, 53.18], [4.8, 5.83, 53.18], [-4.15, 4.3, 51.97], [-1.64, 6.81, 51.97], [0.19, 2.47, 51.94], [2.8, 5.22, 51.86], [-1.51, 4.17, 51.33], [0.07, 7.95, 50.25], [1.12, 1.54, 49.87], [3.72, 4.29, 49.78], [-2.74, 2.92, 49.24], [-0.25, 5.39, 49.24], [1.66, 3.59, 48.63], [-0.94, 1.0, 48.64], [-1.0, 6.24, 46.85], [-3.59, 3.69, 46.85], [-0.08, 0.29, 46.25], [-2.96, 8.06, 46.25], [1.07, 6.97, 45.69], [-1.5, 4.17, 45.63], [2.76, 5.25, 45.16], [1.16, 1.52, 44.16], [0.05, 7.96, 43.69], [-2.52, 5.15, 43.63], [3.99, 6.47, 43.08], [1.51, 4.06, 43.07], [-0.45, 5.88, 42.48], [2.15, 8.43, 42.47], [2.23, 3.2, 40.65], [4.82, 5.75, 40.65], [1.32, 9.15, 40.05], [-1.16, 6.75, 40.06], [0.16, 2.47, 39.5], [2.73, 5.27, 39.43], [-1.52, 4.2, 38.97], [0.08, 7.93, 37.97], [-4.18, 6.85, 37.49], [3.75, 4.29, 37.43], [-2.76, 2.98, 36.89], [-0.29, 5.38, 36.87], [1.67, 3.56, 36.28], [-0.92, 1.01, 36.28], [-1.06, 6.35, 34.54], [-3.68, 3.73, 34.53], [-0.25, 0.24, 33.79], [2.41, 2.89, 33.79], [1.01, 7.02, 33.34], [-1.57, 4.25, 33.39], [2.68, 5.29, 32.57], [-4.25, 6.91, 31.9], [0.06, 8.0, 31.27], [-2.57, 5.24, 31.36], [2.8, 5.25, 29.89], [0.05, 2.61, 29.74], [-0.27, 5.67, 30.62], [2.4, 8.3, 30.6]], "largest_force_eV_per_A": 0.069}, "notes_on_the_results": {"warnings": ["Alone, the slab of SrMnO₃ has states deep in its gap, as a face that isn't fully reconstructed does. Its bare levels, the dipole and the work may therefore be far from a real surface's, and so may the line-up where the crystals hardly bond.", "In r²SCAN's narrower gaps the two crystals' bands overlap, so charge that passes between them may make the offsets too small.", "The joined cell has rearranged, moving an atom of Cd in Cd₂GeAs₄ by 2.3 Å, and another search could end elsewhere.", "The comparison with measurements had no search of the whole zone, and took every spin–orbit shift from r²SCAN, so it doesn't test how the edges of Cd₂GeAs₄ are found here."]}, "run_times": ["structure search with the learned potential PET-MAD and D3 (176 atoms): 598 s on 16 vCPUs (Intel Xeon).", "r²SCAN+rVV10 potentials and edges of a bulk crystal in our DFT code, 2 runs (10 to 28 atoms): 9 to 20 s each on 16 vCPUs (AMD EPYC).", "HSE06 band edges of a bulk crystal in our DFT code (10 atoms): 10 s on 16 vCPUs (AMD EPYC).", "HSE06 band edges of a bulk crystal in our DFT code (28 atoms): 53 s on 60 vCPUs (AMD EPYC).", "r²SCAN+rVV10 relaxation of a slab in our DFT code, 6 runs (56 to 176 atoms): 47 to 3,920 s each on 16 vCPUs (AMD EPYC, Intel Xeon).", "r²SCAN+rVV10 single point of a slab in our DFT code, 2 runs (176 atoms): 572 to 876 s each on 60 vCPUs (AMD EPYC, Intel Xeon).", "r²SCAN+rVV10 single point of a slab in our DFT code, 2 runs (56 to 120 atoms): 106 to 439 s each on 16 vCPUs (AMD EPYC).", "r²SCAN+rVV10 single point of a slab in our DFT code (120 atoms): 1,597 s on 16 vCPUs (Intel Xeon).", "HSE06 band edges of SrMnO₃, at listed points and over the zone, in our DFT code (10 atoms): 13 s on 16 vCPUs (AMD EPYC).", "HSE06 band edges of Cd₂GeAs₄, at listed points and over the zone, in our DFT code (28 atoms): 30 s on 16 vCPUs (AMD EPYC)."]}